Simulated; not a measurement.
{"formula": "Ra2SbI", "space_group": "R-3m", "property": "effective masses", "method": {"name": "r²SCAN+rVV10 without spin–orbit coupling or phonons, as the bare bands' conductivity masses, averaged over each edge's carriers at 300 K", "program": "The DFT code and BoltzTraP2 26.3.1", "known_error": "In our tests against HSE06 with spin–orbit coupling, r²SCAN's mean masses were 8% off for the electrons of 12 semiconductors and 13% off for the holes of nine, which were mostly too light."}, "notes": ["A carrier's mass is the harmonic mean over directions.", "The distance to the next band is the least at one k-point, among the states within 0.1 eV of the edge.", "Spin–orbit coupling on its heavy atoms can change the masses markedly.", "Coordinates of k are in the reciprocal axes of the conventional cell.", "The remaining notes are on the crystal's structure and ground state.", "Nearly all the compounds of Ra from which the hull is built are copies of like elements' compounds, so a missing competing phase is likelier than usual.", "The gap in r²SCAN+rVV10 is typically 20 to 30% too narrow, by our tests.", "With spin–orbit coupling a gap in r²SCAN+rVV10 is usually too narrow, so it needn't be nearer the real one than the gap without."], "caution": "Some of these results are doubtful; see the notes after them.", "structure": {"cell": {"a": 5.201, "c": 25.227}, "sites": [["Ra", "6c", 0, 0, 0.2604], ["Sb", "3a", 0, 0, 0], ["I", "3b", 0, 0, 0.5]], "relaxed_in": "r²SCAN+rVV10", "starting_structure": "a guess, made by putting other elements into another crystal's structure, with its cell estimated from like compounds, by learned potentials and a fit to DFT's volumes"}, "values": {"electron_mass_mₑ": 0.42, "electron_masses_by_direction_mₑ": {"in the ab plane": 0.43, "along c": 0.41}, "electron_density_of_states_mass_mₑ": 1.0, "effective_density_of_conduction_states_at_300_K_per_cm3": 2.6e+19, "conduction_bottom_at": "zone-boundary point k = (0, 0.5, 1)", "distance_to_the_next_conduction_band_eV": 1.62, "hole_mass_mₑ": 3.0, "hole_masses_by_direction_mₑ": {"in the ab plane": 2.2, "along c": 8.7}, "hole_density_of_states_mass_mₑ": 9.3, "effective_density_of_valence_states_at_300_K_per_cm3": 7.1e+20, "valence_top_at": "zone-boundary point k = (0, 0.5, 1)", "distance_to_the_next_valence_band_eV": 0.0}, "ground_state": {"method": "r²SCAN+rVV10", "program": "dft", "energy_above_hull_meV_per_atom": 0, "magnetic_order": "none"}, "notes_on_the_results": {"notes": ["With spin–orbit coupling the valence top is at Γ, so the holes' masses may differ from these."]}, "run_times": {"this_property": ["r²SCAN+rVV10 single point with band energies (4 atoms, 49 k-points, bands at 35 k-points): 20 s on 4 vCPUs (Intel Xeon).", "r²SCAN+rVV10 single point with band energies, 5 runs (4 atoms, 49 k-points): from 14 s (bands at 206 k-points) to 31 s (bands at 320 k-points) on 16 vCPUs (Intel Xeon), summing to 99 s.", "BoltzTraP2, band interpolation and Boltzmann transport (4 atoms, 3 bands, 678 irreducible k-points): 16 s on 4 vCPUs (Intel Xeon).", "Together these used 29 vCPU-minutes."]}}